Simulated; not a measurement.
{"subject": "Diffusion of H as an interstitial along the coincidence interface of tetragonal MoSi2(110) with Ta-terminated WC-type TaN(0001)", "series": ["Interstitials diffusing along the coincidence interface of tetragonal MoSi2(110) with Ta-terminated WC-type TaN(0001), in which the moving element changes", "Diffusion of H as an interstitial along interfaces of MoSi2 (C11b), in which the liner or cap changes"], "method": "Plane-wave PAW r²SCAN, at a cutoff of 510 eV, with no spin–orbit coupling, zero-point energy, tunnelling or entropy. The periodic cell has 135 sites and one defect, 9.0 Å from its images. Its size is fixed, as are the atoms at its second interface, 13.6 Å away through the MoSi2 and 11.1 Å on the other side. The perfect crystal's cell has 81 sites, and meshes that are about as dense. The perfect crystal's lowest form was also relaxed in r²SCAN in a cell of 432 sites. That changes its lowest energy by -0.05 eV in r²SCAN, -0.05 eV in PBEsol and -0.05 eV in RPBE, and the segregation energies count from there. The perfect crystal's barriers are still the smaller cell's. A learned potential proposed the defect's forms and the hops between them, some of several atoms at once, from 4.5 Å into the MoSi2, where heights are negative, to 1.0 Å beyond the interface. The guest wasn't tried on the sites of the TaN or inside that, where it may lie lower. An optimiser of ours then relaxed on r²SCAN's forces the forms that might be lowest, and the forms and saddles of the lowest routes, aiming at 0.03 eV/Å, on 6 k-points and with a Gaussian smearing of 0.25 eV. Those runs had no spin. Hops in which atoms pass from site to site in a ring round the cell, or that take an antisite about half its width from the rest of the defect, were left out. Each relaxed hop was traced from end to end, in steps that move no atom by more than about 0.7 Å, so a short one may have no points but its ends and its top. No frequencies were calculated. Each energy is a single point on 34 k-points, with a search for lower electronic states, extrapolated from a smearing of 0.15 eV. There the program solves a few k-points and interpolates to the rest, and the search's trials take a coarser mesh. The other methods are such single points on r²SCAN's deciding structures, on 34 k-points, scaled to their own volume of MoSi2: PBEsol (480 eV, lengths × 0.9978) and RPBE (480 eV, lengths × 1.0101). Lengths, charges and moments are r²SCAN's. A route is a chain of hops that carries H on without end, at least partly along the named direction, and its migration barrier is its highest point over that defect's lowest form. Each migration barrier counts from the lowest state in its own cell, so where the interface binds the mover it can have a higher one than the crystal and still carry more.", "known_errors": "In random cases without a gap, a second search, twice as hard and on another potential, changed the easiest direction's value by 0.03 eV on average (2% of the mean value), and by over 0.1 eV in 4 of 32, and the other direction's by 0.02 eV on average (1% of the mean value), and by over 0.1 eV in 3 of 32. In tests, mostly of metals' grain boundaries, a new search in a cell of about twice the area changed the easiest direction's value by 0.15 eV on average (8% of the mean value), and by over 0.1 eV in 7 of 12, and the other direction's by 0.13 eV on average (6% of the mean value), and by over 0.1 eV in 3 of 11. One ordered boundary or interface at 0 K isn't a real one, which is more disordered and has many routes. In MoSi2 and WSi2 a defect's energy can converge slowly with the cell's size. So a weak binding's sign may differ at a lower coverage. ", "lab_check": "This sort missed its lab check, of activation energies along wires' interfaces. Differences between liners or caps were off by 0.39 eV, or 128% of their measured size. Real liners and caps are often amorphous, and ours are crystals.", "clean_interface": {"method": "r²SCAN", "surface_cells_of_wire_and_partner": [4, 9], "angle_between_their_shortest_lattice_vectors_deg": 0.1, "wire_strain_percent": 0, "partner_principal_strains_percent": [2.8, 2.5], "wire_thickness_A": 13.6, "partner_thickness_A": 11.0, "wire_atoms_in_a_full_layer": 12, "wire_atoms_added_at_the_interface": 0, "wires_outer_layers": [{"atoms": 12, "spacing_from_the_partners_first_layer_A": 2.36}], "pairs_across_the_interface": {"Mo-N": {"shortest_A": 3.85}, "Mo-Ta": {"shortest_A": 2.56, "within_3.89_A": {"pairs_per_nm2": 24.0, "mean_A": 3.26}}, "Si-N": {"shortest_A": 3.72}, "Si-Ta": {"shortest_A": 2.53, "within_3.37_A": {"pairs_per_nm2": 25.4, "mean_A": 2.82}}}, "work_of_separation_J_m2": 4.58, "work_of_parting_one_layer_within_the_wire_J_m2": 3.77, "found_by": "learned potentials' searches over translations and the number of the wire's formula units, with the lowest forms relaxed in r²SCAN. The orientation and termination were chosen, and the interface was kept sharp."}, "in_the_perfect_crystal": [{"defect": "H as an interstitial", "searched": {"PET-MAD": {"starts": 34, "forms": 4, "paths": 106}, "r²SCAN": {"forms": 1, "paths": 2, "further_tops_looked_at": 9}}, "forms": [{"form": "A", "H": {"neighbours_A": {"Si": [1.8, 1.8], "Mo": [1.84, 1.84]}, "next_atom_beyond_those_A": 2.38, "Voronoi_volume_A3": 7.6, "Bader_charge_e": -0.62}, "over_the_lowest_form_eV": {"r²SCAN": 0.0}}], "main_hops": [{"hop": 1, "between_forms": ["A", "A"], "atoms_that_move_A": [["H", 3.2]], "H_at_the_top": {"neighbours_A": {"Si": [1.63, 1.63], "Mo": [1.71]}, "next_atom_beyond_those_A": 2.46, "Voronoi_volume_A3": 8.3, "Bader_charge_e": -0.8}, "top_over_its_two_ends_eV": {"r²SCAN": [0.36, 0.36]}, "top_over_the_lowest_form_eV": {"r²SCAN": 0.36}}], "lowest_route_in_any_direction": {"hops_in_a_repeat": 1, "repeat_A": 3.2, "highest_hop": 1, "migration_barrier_eV": {"r²SCAN": 0.36, "PBEsol": 0.42, "RPBE": 0.36}}}], "at_the_interface": [{"defect": "H as an interstitial", "searched": {"PET-MAD": {"starts": 220, "forms": 56, "paths": 265}, "r²SCAN": {"forms": 10, "paths": 11, "further_tops_looked_at": 2}}, "forms": [{"form": "A", "H": {"height_A": 0.86, "neighbours_A": {"Ta": [1.84, 1.87, 1.88]}, "next_atom_beyond_those_A": 2.3, "Voronoi_volume_A3": 9.5, "Bader_charge_e": -0.6}, "over_the_lowest_form_eV": {"r²SCAN": 0.0}}, {"form": "B", "H": {"height_A": 0.56, "neighbours_A": {"Ta": [1.9, 1.9, 1.96], "Mo": [2.16]}, "next_atom_beyond_those_A": 2.5, "Voronoi_volume_A3": 9.8, "Bader_charge_e": -0.62}, "over_the_lowest_form_eV": {"r²SCAN": 0.04}}, {"form": "C", "H": {"height_A": 0.55, "neighbours_A": {"Ta": [1.89, 1.92, 1.95], "Mo": [1.98]}, "next_atom_beyond_those_A": 2.64, "Voronoi_volume_A3": 9.6, "Bader_charge_e": -0.65}, "over_the_lowest_form_eV": {"r²SCAN": 0.11}}, {"form": "D", "H": {"height_A": 0.53, "neighbours_A": {"Ta": [1.89, 1.91, 1.92], "Mo": [1.94]}, "next_atom_beyond_those_A": 2.66, "Voronoi_volume_A3": 9.5, "Bader_charge_e": -0.66}, "over_the_lowest_form_eV": {"r²SCAN": 0.15}}, {"form": "E", "H": {"height_A": 0.74, "neighbours_A": {"Ta": [1.87, 1.88, 1.91]}, "next_atom_beyond_those_A": 2.23, "Voronoi_volume_A3": 9.9, "Bader_charge_e": -0.62}, "over_the_lowest_form_eV": {"r²SCAN": 0.17}}, {"form": "F", "H": {"height_A": 0.28, "neighbours_A": {"Mo": [1.85], "Ta": [1.95, 2.02, 2.06]}, "next_atom_beyond_those_A": 2.36, "Voronoi_volume_A3": 9.2, "Bader_charge_e": -0.54}, "over_the_lowest_form_eV": {"r²SCAN": 0.41}}, {"form": "G", "H": {"height_A": 0.43, "neighbours_A": {"Ta": [1.88, 1.93, 1.93], "Si": [2.04, 2.37], "N": [2.28]}, "next_atom_beyond_those_A": 2.66, "Voronoi_volume_A3": 9.1, "Bader_charge_e": -0.57}, "over_the_lowest_form_eV": {"r²SCAN": 0.43}}, {"form": "H", "H": {"height_A": 0.32, "neighbours_A": {"Mo": [1.81], "Ta": [1.94, 2.0, 2.02]}, "next_atom_beyond_those_A": 2.33, "Voronoi_volume_A3": 9.1, "Bader_charge_e": -0.56}, "over_the_lowest_form_eV": {"r²SCAN": 0.45}}, {"form": "I", "H": {"height_A": 0.36, "neighbours_A": {"Ta": [1.93, 1.93, 1.94], "Si": [1.99]}, "next_atom_beyond_those_A": 2.34, "Voronoi_volume_A3": 9.2, "Bader_charge_e": -0.57}, "over_the_lowest_form_eV": {"r²SCAN": 0.55}}], "main_hops": [{"hop": 1, "between_forms": ["G", "C"], "atoms_that_move_A": [["H", 1.78]], "H_at_the_top": {"height_A": 0.09, "neighbours_A": {"Mo": [1.84], "Ta": [1.86, 1.9], "Si": [2.18, 2.21]}, "next_atom_beyond_those_A": 2.7, "Voronoi_volume_A3": 9.2, "Bader_charge_e": -0.55}, "top_over_its_two_ends_eV": {"r²SCAN": [0.19, 0.5]}, "top_over_the_lowest_form_eV": {"r²SCAN": 0.62}}, {"hop": 2, "between_forms": ["F", "C"], "atoms_that_move_A": [["H", 1.68]], "H_at_the_top": {"height_A": 0.38, "neighbours_A": {"Mo": [1.73], "Ta": [1.81, 1.82]}, "next_atom_beyond_those_A": 2.4, "Voronoi_volume_A3": 9.9, "Bader_charge_e": -0.63}, "top_over_its_two_ends_eV": {"r²SCAN": [0.26, 0.55]}, "top_over_the_lowest_form_eV": {"r²SCAN": 0.67}}, {"hop": 3, "between_forms": ["B", "G"], "atoms_that_move_A": [["H", 1.72]], "H_at_the_top": {"height_A": 0.25, "neighbours_A": {"Ta": [1.79, 1.82]}, "next_atom_beyond_those_A": 2.07, "Voronoi_volume_A3": 9.4, "Bader_charge_e": -0.55}, "top_over_its_two_ends_eV": {"r²SCAN": [0.67, 0.28]}, "top_over_the_lowest_form_eV": {"r²SCAN": 0.71}}, {"hop": 4, "between_forms": ["F", "E"], "atoms_that_move_A": [["H", 1.84]], "H_at_the_top": {"height_A": 0.34, "neighbours_A": {"Ta": [1.79, 1.84], "Si": [2.11, 2.14]}, "next_atom_beyond_those_A": 2.47, "Voronoi_volume_A3": 9.6, "Bader_charge_e": -0.55}, "top_over_its_two_ends_eV": {"r²SCAN": [0.36, 0.6]}, "top_over_the_lowest_form_eV": {"r²SCAN": 0.77}}], "lowest_route_along_[-111]": {"hops_in_a_repeat": 6, "repeat_A": {"[-111]": 4.5, "the normal to [-111]": 7.84}, "highest_hop": 4, "migration_barrier_eV": {"r²SCAN": 0.77, "PBEsol": 0.63, "RPBE": 0.63}}, "lowest_route_along_the_normal_to_[-111]": {"hops_in_a_repeat": 6, "repeat_A": {"[-111]": 4.5, "the normal to [-111]": 7.84}, "highest_hop": 4, "migration_barrier_eV": {"r²SCAN": 0.77, "PBEsol": 0.63, "RPBE": 0.63}}}], "result": {"in the perfect crystal": {"migration_barrier_eV": {"r²SCAN": 0.36, "PBEsol": 0.42, "RPBE": 0.36}}, "along [-111]": {"migration_barrier_eV": {"r²SCAN": 0.77, "PBEsol": 0.63, "RPBE": 0.63}}, "along the normal to [-111]": {"migration_barrier_eV": {"r²SCAN": 0.77, "PBEsol": 0.63, "RPBE": 0.63}}, "segregation_energy_eV_negative_if_bound": {"r²SCAN": -1.11, "PBEsol": -1.0, "RPBE": -1.01}, "easiest_top_over_the_lowest_state_in_the_perfect_crystal_eV": {"r²SCAN": -0.34, "PBEsol": -0.36, "RPBE": -0.38}, "easiest_direction_less_the_perfect_crystal_eV": {"r²SCAN": 0.41, "PBEsol": 0.21, "RPBE": 0.27}, "agreement": "The methods agree on the sign. In r²SCAN, PBEsol and RPBE the migration barrier is higher along the interface. They span 0.20 eV, or 49% of the largest.", "with_the_segregation_energy_counted": {"about": "That difference plus the segregation energy is the change in the activation energy of the flux that this defect carries, while it's dilute and in equilibrium with the perfect crystal. A strongly bound one soon fills its sites, and then gains less. Another defect may carry more.", "easiest_direction_less_the_perfect_crystal_eV": {"r²SCAN": -0.7, "PBEsol": -0.79, "RPBE": -0.74}, "agreement": "The methods agree on the sign. In r²SCAN, PBEsol and RPBE that flux has a lower activation energy along the interface. They span 0.09 eV, or 11% of the largest."}, "log10_rates": {"about": "The common logarithm of (kT/h) exp(−E/kT), per second, with that migration barrier as E. The prefactor is assumed, and entropies and correlation are left out, so it may be off by a few powers of ten. It's for a defect that is already there.", "at_100_C": {"easiest direction": {"r²SCAN": 2.5, "PBEsol": 4.4, "RPBE": 4.4, "spread": 1.9}, "perfect crystal": {"r²SCAN": 8.0, "PBEsol": 7.2, "RPBE": 8.0, "spread": 0.8}}, "at_400_C": {"easiest direction": {"r²SCAN": 7.4, "PBEsol": 8.4, "RPBE": 8.4, "spread": 1.0}, "perfect crystal": {"r²SCAN": 10.5, "PBEsol": 10.0, "RPBE": 10.5, "spread": 0.5}}}}, "structures": {"of": "H as an interstitial, at the interface, relaxed in r²SCAN", "cell_A": [[9.0347, 0.0, 0.0], [4.4959, 7.8367, 0.0], [-0.1181, 0.2051, 24.6637]], "interface_at_z_A": 12.33, "symbols": "Mo Si Si Mo Si Si Mo Si Si Mo Si Si N N N N N N N N N Ta Ta Ta Ta Ta Ta Ta Ta Ta Mo Si Si Mo Si Si Mo Si Si Mo Si Si Mo Si Si Mo Si Si Mo Si Si Mo Si Si Mo Si Si Mo Si Si Mo Si Si Mo Si Si Mo Si Si Mo Si Si Mo Si Si Mo Si Si Mo Si Si Mo Si Si Mo Si Si Mo Si Si Ta Ta Ta Ta Ta Ta Ta Ta Ta N N N N N N N N N Ta Ta Ta Ta Ta Ta Ta Ta Ta N N N N N N N N N Ta Ta Ta Ta Ta Ta Ta Ta Ta H", "lowest_form_A": [[8.52, 0.36, 24.51], [1.76, 1.58, 24.41], [8.51, 3.01, 24.38], [4.01, 0.33, 24.52], [6.4, 1.42, 0.06], [4.11, 2.88, 24.4], [10.94, 4.19, 24.5], [4.08, 5.66, 24.41], [10.72, 6.9, 24.38], [6.29, 4.3, 24.5], [8.62, 5.54, 24.27], [6.46, 6.65, 0.06], [7.55, 7.9, 20.69], [6.04, 5.26, 20.69], [4.55, 2.67, 20.67], [4.52, 7.89, 20.7], [3.02, 5.26, 20.65], [1.53, 2.68, 20.65], [10.58, 7.89, 20.66], [9.0, 5.3, 20.58], [7.56, 2.65, 20.66], [9.07, 7.04, 22.06], [7.54, 4.37, 22.05], [6.1, 1.79, 22.21], [6.05, 6.99, 22.22], [4.49, 4.33, 22.14], [3.07, 1.87, 22.11], [12.07, 6.96, 22.11], [10.45, 4.49, 22.0], [9.12, 1.79, 22.11], [5.28, 6.02, 2.1], [7.57, 7.34, 2.14], [0.78, 0.8, 2.07], [9.82, 6.01, 2.06], [12.06, 7.33, 2.08], [5.27, 0.78, 2.14], [3.05, 2.09, 2.08], [5.3, 3.42, 2.07], [3.04, 4.7, 2.05], [7.57, 2.12, 2.09], [9.84, 3.41, 2.03], [7.56, 4.71, 2.06], [6.43, 4.07, 4.34], [8.7, 5.37, 4.33], [6.4, 6.67, 4.36], [10.95, 4.07, 4.34], [4.17, 5.38, 4.36], [10.93, 6.66, 4.33], [4.18, 0.14, 4.36], [6.45, 1.46, 4.36], [4.16, 2.75, 4.34], [8.7, 0.15, 4.34], [1.93, 1.47, 4.34], [8.69, 2.76, 4.35], [7.57, 2.11, 6.61], [9.84, 3.42, 6.62], [7.54, 4.71, 6.6], [3.05, 2.11, 6.61], [5.31, 3.42, 6.6], [3.03, 4.71, 6.62], [9.81, 6.03, 6.6], [12.09, 7.35, 6.6], [5.3, 0.8, 6.62], [5.3, 6.03, 6.62], [7.56, 7.35, 6.62], [0.79, 0.8, 6.6], [8.72, 0.16, 8.86], [1.94, 1.48, 8.93], [8.69, 2.76, 8.89], [4.18, 0.17, 8.89], [6.44, 1.46, 8.88], [4.18, 2.78, 8.9], [10.95, 4.08, 8.87], [4.18, 5.38, 8.89], [10.92, 6.67, 8.82], [6.43, 4.07, 8.86], [8.71, 5.4, 8.82], [6.43, 6.7, 8.89], [5.33, 6.01, 11.12], [7.56, 7.46, 11.3], [0.82, 0.74, 11.25], [9.8, 6.02, 11.09], [12.04, 7.33, 10.89], [5.31, 0.71, 11.23], [3.07, 2.26, 11.12], [5.42, 3.41, 11.21], [3.01, 4.83, 11.23], [7.57, 2.06, 11.11], [9.76, 3.42, 11.2], [7.58, 4.79, 10.92], [9.12, 7.05, 13.56], [7.5, 4.32, 13.43], [5.98, 1.82, 13.51], [5.93, 7.04, 13.59], [4.43, 4.39, 13.48], [3.02, 1.64, 13.61], [12.07, 7.04, 13.41], [10.63, 4.38, 13.51], [9.06, 1.84, 13.53], [7.52, 7.84, 15.05], [6.0, 5.26, 14.95], [4.51, 2.66, 14.98], [4.51, 7.9, 14.98], [3.02, 5.28, 14.96], [1.53, 2.65, 14.98], [10.54, 7.9, 14.96], [9.06, 5.26, 14.95], [7.54, 2.65, 14.93], [9.04, 7.0, 16.39], [7.54, 4.4, 16.35], [6.04, 1.79, 16.38], [6.02, 7.0, 16.41], [4.53, 4.4, 16.37], [3.03, 1.78, 16.41], [12.05, 7.02, 16.36], [10.55, 4.4, 16.36], [9.05, 1.79, 16.39], [7.52, 7.88, 17.84], [6.03, 5.27, 17.82], [4.54, 2.66, 17.83], [4.52, 7.88, 17.82], [3.02, 5.28, 17.8], [1.52, 2.66, 17.82], [10.55, 7.89, 17.81], [9.04, 5.27, 17.79], [7.54, 2.66, 17.81], [9.04, 7.02, 19.23], [7.54, 4.4, 19.22], [6.05, 1.79, 19.26], [6.03, 7.02, 19.28], [4.53, 4.4, 19.25], [3.03, 1.79, 19.26], [12.06, 7.01, 19.24], [10.55, 4.41, 19.22], [9.06, 1.79, 19.25], [7.54, 6.15, 13.19]], "top_of_the_easiest_route_A": [[8.52, 0.36, 24.51], [1.76, 1.58, 24.41], [8.51, 3.01, 24.38], [4.01, 0.33, 24.52], [6.4, 1.42, 0.06], [4.11, 2.88, 24.4], [10.94, 4.19, 24.5], [4.08, 5.66, 24.41], [10.72, 6.9, 24.38], [6.29, 4.3, 24.5], [8.62, 5.54, 24.27], [6.46, 6.65, 0.06], [7.55, 7.9, 20.69], [6.04, 5.26, 20.69], [4.55, 2.67, 20.67], [4.52, 7.89, 20.7], [3.02, 5.26, 20.65], [1.53, 2.68, 20.65], [10.58, 7.89, 20.66], [9.0, 5.3, 20.58], [7.56, 2.65, 20.66], [9.07, 7.04, 22.06], [7.54, 4.37, 22.05], [6.1, 1.79, 22.21], [6.05, 6.99, 22.22], [4.49, 4.33, 22.14], [3.07, 1.87, 22.11], [12.07, 6.96, 22.11], [10.45, 4.49, 22.0], [9.12, 1.79, 22.11], [5.3, 6.02, 2.1], [7.59, 7.33, 2.14], [0.79, 0.8, 2.07], [9.83, 6.01, 2.05], [12.08, 7.32, 2.08], [5.29, 0.77, 2.14], [3.07, 2.09, 2.08], [5.32, 3.42, 2.07], [3.06, 4.7, 2.05], [7.59, 2.12, 2.08], [9.85, 3.41, 2.03], [7.58, 4.71, 2.06], [6.47, 4.06, 4.34], [8.74, 5.37, 4.33], [6.44, 6.66, 4.36], [10.98, 4.07, 4.33], [4.21, 5.37, 4.36], [10.96, 6.66, 4.32], [4.22, 0.14, 4.35], [6.49, 1.46, 4.35], [4.19, 2.75, 4.34], [8.73, 0.15, 4.34], [1.97, 1.46, 4.33], [8.72, 2.76, 4.35], [7.62, 2.11, 6.6], [9.89, 3.42, 6.61], [7.6, 4.71, 6.59], [3.11, 2.11, 6.6], [5.37, 3.42, 6.6], [3.09, 4.71, 6.6], [9.86, 6.03, 6.58], [12.14, 7.34, 6.6], [5.35, 0.8, 6.62], [5.35, 6.03, 6.6], [7.61, 7.34, 6.62], [0.85, 0.8, 6.59], [8.79, 0.15, 8.85], [2.01, 1.47, 8.92], [8.76, 2.75, 8.86], [4.25, 0.17, 8.88], [6.51, 1.46, 8.88], [4.25, 2.77, 8.89], [11.02, 4.07, 8.84], [4.25, 5.38, 8.88], [10.99, 6.67, 8.8], [6.5, 4.06, 8.86], [8.77, 5.39, 8.82], [6.5, 6.68, 8.9], [5.39, 6.0, 11.12], [7.62, 7.38, 11.33], [0.92, 0.76, 11.29], [9.92, 6.04, 11.01], [12.13, 7.32, 10.88], [5.38, 0.7, 11.2], [3.17, 2.24, 11.12], [5.49, 3.42, 11.23], [3.07, 4.82, 11.22], [7.65, 2.08, 11.11], [9.9, 3.4, 11.06], [7.68, 4.75, 10.98], [9.03, 7.02, 13.54], [7.34, 4.36, 13.5], [5.93, 1.8, 13.5], [5.97, 7.0, 13.59], [4.39, 4.38, 13.48], [2.96, 1.66, 13.61], [12.04, 7.03, 13.41], [10.56, 4.41, 13.5], [8.99, 1.81, 13.55], [7.49, 7.83, 15.04], [5.95, 5.28, 14.98], [4.46, 2.65, 14.97], [4.47, 7.89, 14.98], [2.99, 5.27, 14.95], [1.48, 2.66, 14.98], [10.5, 7.9, 14.95], [9.0, 5.28, 14.96], [7.49, 2.63, 14.95], [9.01, 7.0, 16.39], [7.5, 4.39, 16.37], [6.01, 1.78, 16.38], [5.99, 7.01, 16.42], [4.49, 4.39, 16.38], [2.99, 1.78, 16.41], [12.02, 7.01, 16.36], [10.51, 4.4, 16.37], [9.02, 1.78, 16.39], [7.5, 7.88, 17.84], [6.01, 5.27, 17.82], [4.52, 2.66, 17.83], [4.5, 7.88, 17.83], [3.0, 5.28, 17.8], [1.5, 2.66, 17.82], [10.53, 7.89, 17.81], [9.02, 5.27, 17.8], [7.52, 2.65, 17.82], [9.03, 7.02, 19.23], [7.52, 4.4, 19.23], [6.04, 1.79, 19.26], [6.02, 7.01, 19.28], [4.52, 4.4, 19.26], [3.02, 1.79, 19.26], [12.05, 7.01, 19.24], [10.54, 4.4, 19.22], [9.05, 1.79, 19.25], [8.93, 4.37, 12.67]]}, "run_times": ["search for forms and paths on the learned potential PET-MAD (136 atoms): 2,285 s on 16 vCPUs (AMD EPYC).", "r²SCAN relaxations of forms, paths and saddles in the DFT code, 30 runs (82 to 136 atoms): 152 to 1,766 s each on 8 vCPUs (AMD EPYC, AMD EPYC 9755, Intel Xeon).", "search for forms and paths on the learned potential PET-MAD, 13 runs (82 to 136 atoms): 2 to 736 s each on 8 vCPUs (AMD EPYC, Intel Xeon).", "r²SCAN single point, with a search for lower electronic states, in the DFT code, 15 runs (136 atoms): 538 to 1,326 s each on 16 vCPUs (AMD EPYC, AMD EPYC 9755, Intel Xeon, Intel Xeon 6975P-C, Intel Xeon Platinum 8488C).", "PBEsol stresses of the perfect crystal, for its lattice, in the DFT code (3 atoms): 20 s on 16 vCPUs (AMD EPYC).", "PBEsol single point, with a search for lower electronic states, in the DFT code, 8 runs (136 to 433 atoms): 24 to 38 s each on one H100.", "RPBE stresses of the perfect crystal, for its lattice, in the DFT code (3 atoms): 19 s on 16 vCPUs (AMD EPYC).", "RPBE single point, with a search for lower electronic states, in the DFT code, 8 runs (136 to 433 atoms): 24 to 44 s each on one H100.", "r²SCAN single point, with a search for lower electronic states, in the DFT code (135 atoms): 53 s on one H200.", "PBEsol single point, with a search for lower electronic states, in the DFT code (135 atoms): 27 s on one H200.", "RPBE single point, with a search for lower electronic states, in the DFT code (135 atoms): 31 s on one H200.", "r²SCAN single point, with a search for lower electronic states, in the DFT code, 4 runs (81 to 82 atoms): 311 to 457 s each on 8 vCPUs (AMD EPYC, AMD EPYC 9755, Intel Xeon).", "PBEsol single point, with a search for lower electronic states, in the DFT code, 4 runs (81 to 82 atoms): 178 to 336 s each on 8 vCPUs (AMD EPYC, AMD EPYC 9755, Intel Xeon).", "RPBE single point, with a search for lower electronic states, in the DFT code, 4 runs (81 to 82 atoms): 181 to 204 s each on 8 vCPUs (AMD EPYC, Intel Xeon).", "r²SCAN relaxation (82 atoms): 78 s on 8 vCPUs (AMD EPYC).", "rev-vdW-DF2 stresses of the perfect crystal, for its lattice, in the DFT code (3 atoms): 36 s on 16 vCPUs (Intel Xeon).", "rev-vdW-DF2 single point, with a search for lower electronic states, in the DFT code, 2 runs (81 to 82 atoms): 142 to 155 s each on 8 vCPUs (AMD EPYC).", "r²SCAN relaxation (433 atoms): 17 s on one H100.", "r²SCAN single point, with a search for lower electronic states, in the DFT code, 2 runs (432 to 433 atoms): 56 to 74 s each on one H100.", "rev-vdW-DF2 single point, with a search for lower electronic states, in the DFT code, 2 runs (432 to 433 atoms): 31 to 55 s each on one H100."]}